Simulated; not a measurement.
{"series": "added F (3/2 for each (1×1) cell), on bare (100) faces of the class: metallic nitride", "what_changes": "the material, and with it the slab's cell and thickness", "about": "These values are gathered from the members' own records, and the series may have further members that aren't given here. A pair of members is compared in the methods that have both. The methods disagree on it if two put it in opposite orders, each by more than any stated margin, and it's otherwise too close to tell if one is within that margin. Signs are counted likewise. A percentage is null where the mean size is within the margin. Agreement between methods doesn't show that they're right.", "quantities": [{"quantity": "the mean energy of 1/2 F₂(g) → F(surface), in eV", "methods_and_checks": [{"for": ["bare HfN(100), at 14.7 per nm²", "bare NbN(100), at 15.5 per nm²", "bare TiN(100), at 16.8 per nm²", "bare VN(100), at 17.9 per nm²", "bare ZrN(100), at 14.3 per nm²"], "about": "r²SCAN+rVV10, on the lowest structures that a search on learned potentials and DFT's relaxations found. A mean or a change counts from the starting surface. RPBE and rev-vdW-DF2 are single points on the r²SCAN+rVV10 structures and lattice, and of those only rev-vdW-DF2 has dispersion. The cell keeps the untreated lattice, so a modified layer can be strained. Energies have no zero-point, thermal or spin–orbit terms, and none is a barrier. These values haven't been checked against measurements."}, {"for": ["bare cubic TaN(100), at 15.6 per nm²"], "about": "r²SCAN+rVV10, on the lowest structures that a search on learned potentials and DFT's relaxations found. A mean or a change counts from the starting surface. RPBE and rev-vdW-DF2 are single points on the r²SCAN+rVV10 structures and lattice, and of those only rev-vdW-DF2 has dispersion. The cell keeps the untreated lattice, so a modified layer can be strained. Energies have no zero-point, thermal or spin–orbit terms, and none is a barrier. These values haven't been checked against measurements. "}], "members": [{"member": "bare HfN(100), at 14.7 per nm²", "note": "Back bonds broken in the cell: 9. Added atoms that lie beneath a neighbour: 1. Atoms other than H, N, O, S and halogens that lie over 1.2 Å from the starting places that they best match: 2 Hf (up to 3.0 Å; 1 lifted by over 1.5 Å, and at most 2.5). Its own record lists a doubt.", "r²SCAN+rVV10": -5.05, "RPBE": -4.39, "rev-vdW-DF2": -4.64}, {"member": "bare NbN(100), at 15.5 per nm²", "note": "Back bonds broken in the cell: 16. Added atoms that lie beneath a neighbour: 8. Atoms other than H, N, O, S and halogens that lie over 1.2 Å from the starting places that they best match: 8 Nb (up to 4.1 Å; 8 lifted by over 1.5 Å, and at most 4.1). With so many moved, another matching of the atoms could give far fewer broken and new bonds. The added atoms have parted a group of 32 of its own atoms from the rest, so which atom came from where is unsure. Its own record lists a doubt.", "r²SCAN+rVV10": -4.29, "RPBE": -3.88, "rev-vdW-DF2": -3.95}, {"member": "bare TiN(100), at 16.8 per nm²", "note": "Back bonds broken in the cell: 16. Added atoms that lie beneath a neighbour: 8. Atoms other than H, N, O, S and halogens that lie over 1.2 Å from the starting places that they best match: 8 Ti (up to 4.2 Å; 8 lifted by over 1.5 Å, and at most 4.2). With so many moved, another matching of the atoms could give far fewer broken and new bonds. The added atoms have parted a group of 32 of its own atoms from the rest, so which atom came from where is unsure. Its own record lists a doubt.", "r²SCAN+rVV10": -4.02, "RPBE": -3.58, "rev-vdW-DF2": -3.68}, {"member": "bare VN(100), at 17.9 per nm²", "note": "Back bonds broken in the cell: 23. Added atoms that lie beneath a neighbour: 7. Atoms other than H, N, O, S and halogens that lie over 1.2 Å from the starting places that they best match: 8 V (up to 6.2 Å; 8 lifted by over 1.5 Å, and at most 5.9). With so many moved, another matching of the atoms could give far fewer broken and new bonds. New bonds among the surface's own atoms: 3 V–N. The added atoms have parted a group of 32 of its own atoms from the rest, so which atom came from where is unsure. Its own record lists a doubt.", "r²SCAN+rVV10": -3.68, "RPBE": -3.28, "rev-vdW-DF2": -3.38}, {"member": "bare ZrN(100), at 14.3 per nm²", "note": "Back bonds broken in the cell: 9. Added atoms that lie beneath a neighbour: 1. Atoms other than H, N, O, S and halogens that lie over 1.2 Å from the starting places that they best match: 2 Zr (up to 3.0 Å; 1 lifted by over 1.5 Å, and at most 2.6). Its own record lists a doubt.", "r²SCAN+rVV10": -4.77, "RPBE": -4.12, "rev-vdW-DF2": -4.38}, {"member": "bare cubic TaN(100), at 15.6 per nm²", "note": "Back bonds broken in the cell: 16. Added atoms that lie beneath a neighbour: 8. Atoms other than H, N, O, S and halogens that lie over 1.2 Å from the starting places that they best match: 8 Ta (up to 4.1 Å; 8 lifted by over 1.5 Å, and at most 4.1). With so many moved, another matching of the atoms could give far fewer broken and new bonds. The added atoms have parted a group of 32 of its own atoms from the rest, so which atom came from where is unsure. Its own record lists a doubt.", "r²SCAN+rVV10": -4.68, "RPBE": -4.25, "rev-vdW-DF2": -4.33}], "agreement": {"margin": 0.03, "all methods": {"on_each_member's_sign": {"agree": 6, "disagree": 0}, "on_each_pair's_order": {"agree": 14, "disagree": 1}}, "RPBE against r²SCAN+rVV10": {"on_each_member's_sign": {"agree": 6, "disagree": 0}, "on_each_pair's_order": {"agree": 14, "disagree": 1}, "mean_difference": 0.498, "mean_absolute_difference_as_percent_of_the_mean_size": 11.3, "mean_absolute_difference_in_changes_between_members_as_percent_of_their_mean_size": 21.4}, "rev-vdW-DF2 against r²SCAN+rVV10": {"on_each_member's_sign": {"agree": 6, "disagree": 0}, "on_each_pair's_order": {"agree": 15, "disagree": 0}, "mean_difference": 0.355, "mean_absolute_difference_as_percent_of_the_mean_size": 8.0, "mean_absolute_difference_in_changes_between_members_as_percent_of_their_mean_size": 7.5}}}, {"quantity": "the change of the work function, in eV", "methods_and_checks": [{"for": ["bare HfN(100), at 14.7 per nm²", "bare NbN(100), at 15.5 per nm²", "bare TiN(100), at 16.8 per nm²", "bare VN(100), at 17.9 per nm²", "bare ZrN(100), at 14.3 per nm²"], "about": "r²SCAN+rVV10, on the lowest structures that a search on learned potentials and DFT's relaxations found. A mean or a change counts from the starting surface. RPBE and rev-vdW-DF2 are single points on the r²SCAN+rVV10 structures and lattice, and of those only rev-vdW-DF2 has dispersion. The cell keeps the untreated lattice, so a modified layer can be strained. Energies have no zero-point, thermal or spin–orbit terms, and none is a barrier. These values haven't been checked against measurements. A rebuilt layer's shift of levels depends on the structure that its search ended in, which all the methods share. In 76 such layers a second search moved it by a mean 22% (0.24 eV) in r²SCAN+rVV10, and by up to 2 eV, with a change of sign. It moved 78 plain overlayers' shifts by a mean 4%, and seven of those by 0.05 to 0.5 eV."}, {"for": ["bare cubic TaN(100), at 15.6 per nm²"], "about": "r²SCAN+rVV10, on the lowest structures that a search on learned potentials and DFT's relaxations found. A mean or a change counts from the starting surface. RPBE and rev-vdW-DF2 are single points on the r²SCAN+rVV10 structures and lattice, and of those only rev-vdW-DF2 has dispersion. The cell keeps the untreated lattice, so a modified layer can be strained. Energies have no zero-point, thermal or spin–orbit terms, and none is a barrier. These values haven't been checked against measurements. A rebuilt layer's shift of levels depends on the structure that its search ended in, which all the methods share. In 76 such layers a second search moved it by a mean 22% (0.24 eV) in r²SCAN+rVV10, and by up to 2 eV, with a change of sign. It moved 78 plain overlayers' shifts by a mean 4%, and seven of those by 0.05 to 0.5 eV."}], "members": [{"member": "bare HfN(100), at 14.7 per nm²", "note": "Its own record lists a doubt.", "r²SCAN+rVV10": 3.31, "RPBE": 3.31, "rev-vdW-DF2": 3.09}, {"member": "bare NbN(100), at 15.5 per nm²", "note": "Its own record lists a doubt.", "r²SCAN+rVV10": 2.36, "RPBE": 2.33, "rev-vdW-DF2": 2.16}, {"member": "bare TiN(100), at 16.8 per nm²", "note": "Its own record lists a doubt.", "r²SCAN+rVV10": 2.96, "RPBE": 2.91, "rev-vdW-DF2": 2.76}, {"member": "bare VN(100), at 17.9 per nm²", "note": "Its own record lists a doubt.", "r²SCAN+rVV10": 2.55, "RPBE": 2.22, "rev-vdW-DF2": 2.05}, {"member": "bare ZrN(100), at 14.3 per nm²", "note": "Its own record lists a doubt.", "r²SCAN+rVV10": 3.63, "RPBE": 3.59, "rev-vdW-DF2": 3.36}, {"member": "bare cubic TaN(100), at 15.6 per nm²", "note": "Its own record lists a doubt.", "r²SCAN+rVV10": 2.13, "RPBE": 2.09, "rev-vdW-DF2": 1.95}], "agreement": {"margin": 0.03, "all methods": {"on_each_member's_sign": {"agree": 6, "disagree": 0}, "on_each_pair's_order": {"agree": 14, "disagree": 1}}, "RPBE against r²SCAN+rVV10": {"on_each_member's_sign": {"agree": 6, "disagree": 0}, "on_each_pair's_order": {"agree": 14, "disagree": 1}, "mean_difference": -0.0817, "mean_absolute_difference_as_percent_of_the_mean_size": 2.9, "mean_absolute_difference_in_changes_between_members_as_percent_of_their_mean_size": 15.9}, "rev-vdW-DF2 against r²SCAN+rVV10": {"on_each_member's_sign": {"agree": 6, "disagree": 0}, "on_each_pair's_order": {"agree": 14, "disagree": 1}, "mean_difference": -0.262, "mean_absolute_difference_as_percent_of_the_mean_size": 9.3, "mean_absolute_difference_in_changes_between_members_as_percent_of_their_mean_size": 17.0}}}]}